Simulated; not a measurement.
{"series": "Adsorption of C4F8 on monoclinic ZrO₂(-111)", "what_changes": "how the surface is ended", "about": "These values are gathered from the members' own records, and the series may have further members that aren't given here. A pair of members is compared in the methods that have both. The methods disagree on it if two put it in opposite orders, each by more than any stated margin, and it's otherwise too close to tell if one is within that margin. Signs are counted likewise. A percentage is null where the mean size is within the margin. Agreement between methods doesn't show that they're right.", "quantities": [{"quantity": "adsorption energy, in eV", "methods_and_checks": ["Plane-wave PAW DFT, with one adsorbate in a periodic slab's cell. A learned potential proposed the poses, r²SCAN+rVV10 relaxed the best, and the other functionals took its lowest structure, which they relaxed again on metals and left as it was elsewhere, so another form may be lower in them. Each value is for the lowest structure found in which the adsorbate stays whole, counted from the clean slab and the free adsorbate, and is negative for binding. A member that reacted in every start, or in effect in its lowest structure, is missing. Reactions weren't searched for and no barrier was calculated, so a member with no remark on a lower product may be only metastable too. Members can also differ in their cell, as each one's coverage shows, and unlike surfaces in their slab's thickness and in how fully they're ended."], "members": [{"member": "bare monoclinic ZrO₂(-111)", "note": "0.8 per nm²; F bonded to the surface's Zr at 2.64 Å; its class is unchecked against measurements", "r²SCAN+rVV10": -0.66, "rev-vdW-DF2": -0.42, "RPBE-D3": -0.24, "HSE06-D3": -0.52, "ωB97M-V": -0.66}, {"member": "fluorinated monoclinic ZrO₂(-111), with 18.0 F per nm²", "note": "0.8 per nm²; F partly bonded to the surface's Zr at 2.82 Å; counted from a metastable form of the clean slab; its class is unchecked against measurements", "r²SCAN+rVV10": -0.5, "rev-vdW-DF2": -0.3, "RPBE-D3": -0.13, "HSE06-D3": -0.36, "ωB97M-V": -0.5}, {"member": "hydroxylated monoclinic ZrO₂(-111), with 4.5 bridging OH per nm²", "note": "0.8 per nm²; F bonded to the surface's Zr at 2.64 Å; its class is unchecked against measurements", "r²SCAN+rVV10": -0.63, "rev-vdW-DF2": -0.42, "RPBE-D3": -0.28, "HSE06-D3": -0.49, "ωB97M-V": -0.64}], "agreement": {"margin": 0.05, "all methods": {"on_each_member's_sign": {"agree": 3, "disagree": 0}, "on_each_pair's_order": {"agree": 2, "disagree": 0, "too_close_to_tell": 1}}, "rev-vdW-DF2 against r²SCAN+rVV10": {"on_each_member's_sign": {"agree": 3, "disagree": 0}, "on_each_pair's_order": {"agree": 2, "disagree": 0, "too_close_to_tell": 1}, "mean_difference": 0.217, "mean_absolute_difference_as_percent_of_the_mean_size": 36.3, "mean_absolute_difference_in_changes_between_members_as_percent_of_their_mean_size": 25.0}, "RPBE-D3 against r²SCAN+rVV10": {"on_each_member's_sign": {"agree": 3, "disagree": 0}, "on_each_pair's_order": {"agree": 2, "disagree": 0, "too_close_to_tell": 1}, "mean_difference": 0.38, "mean_absolute_difference_as_percent_of_the_mean_size": 63.7, "mean_absolute_difference_in_changes_between_members_as_percent_of_their_mean_size": 43.8}, "HSE06-D3 against r²SCAN+rVV10": {"on_each_member's_sign": {"agree": 3, "disagree": 0}, "on_each_pair's_order": {"agree": 2, "disagree": 0, "too_close_to_tell": 1}, "mean_difference": 0.14, "mean_absolute_difference_as_percent_of_the_mean_size": 23.5, "mean_absolute_difference_in_changes_between_members_as_percent_of_their_mean_size": 0.0}, "ωB97M-V against r²SCAN+rVV10": {"on_each_member's_sign": {"agree": 3, "disagree": 0}, "on_each_pair's_order": {"agree": 2, "disagree": 0, "too_close_to_tell": 1}, "mean_difference": -0.00333, "mean_absolute_difference_as_percent_of_the_mean_size": 0.6, "mean_absolute_difference_in_changes_between_members_as_percent_of_their_mean_size": 6.3}}}]}